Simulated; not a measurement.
{"title": "Ordered monolayers of R–SH (R = pentafluorophenyl) on bare rutile SnO₂(110)", "method": "Plane-wave PAW DFT in VASP 6.6.1, at 0 K with no vibrations. rev-vdW-DF2 relaxed the structures, and r²SCAN+rVV10, optB88-vdW and BEEF-vdW are single points on those. The three vdW-DFs use VASP's recommended PAW datasets at 500 eV, and r²SCAN+rVV10 harder ones at 600 eV. The single points have real-space projectors, a dipole correction and on a metal a finer mesh of k-points than the relaxations. Smearing is Gaussian, of 0.15 eV on a metal and otherwise 0.03, and energies are extrapolated to none. At each density, rigid molecules with extended chains were packed from random starts, the learned potential PET-MAD-S with D3 relaxed and varied the best of those, and DFT relaxed the lowest few. The free molecule is the lowest of up to four conformers, with its chain extended. A second search on the potential began from the lowest arrangements of the heads and their protons that it had found with ethyl tails.", "known_errors": "This kind of calculation missed our marks against measured monolayers, each of which was compared at its measured density, or else at the one with the lowest energy per molecule. For 33 layers the change of work function was off by 0.5 to 0.6 eV (69 to 87%, by the functional), mostly too negative, which is about as poor as guessing one value. Only 8 of those were measured from a clean face, and there rev-vdW-DF2 was off by 0.4 eV (56%). The tilts of 22 were off by 23° (109%), mostly too large. The thicknesses of 13 were off by 18%, and the densities of 18 by 19%, both mostly too small. The energies are unchecked. A second, harder search of 55 random layers found a packing over 0.1 eV lower for 3 of them, by up to 0.3 eV (16%). It moved their changes of work function, which depend strongly on the packing, by about 0.14 eV (12%) on average, and by up to 1.6 eV. Finer k-points moved 16 layers' energies by at most 0.02 eV (0.3% on average). The layer is a perfect crystal with at most three molecules in its cell, on a flat face. So small a cell can space the heads unevenly, which overstates a layer's crowding. A real layer has disordered chains, domains and pinholes, and may rebuild the face, as thiolates do on Cu, Ag and Au by binding adatoms. The search started from the stated form of the head, with acidic protons free to move, so another form may be lower. No barrier to forming the layer, or to its falling apart, was calculated. The energies leave out the entropy that a gas loses on binding, and any solvent, so they don't by themselves say which density forms. ", "face": {"name": "bare rutile SnO₂(110)", "made": "The slab was cut from the bulk crystal, with 4 trilayers, of which the lowest 2 are held. Its back is bare and relaxed. It keeps the lattice constants of r²SCAN+rVV10, and was relaxed again in each layer's own cell.", "caveat": "Binding on this face changes with the number of layers. On the bare slab, split water is bound about 0.1 eV (6%) more weakly than with five or six."}, "molecule": {"formula": "C₆HF₅S", "smiles": "Sc1c(F)c(F)c(F)c(F)c1F", "R": "pentafluorophenyl"}, "equation": "R–SH → RS* + H*", "notation": "* marks what is on the face, and a negative energy is downhill from the clean face and the gas. The H* is on one of the face's anions. A tilt is from the face's normal, and the thickness runs from the clean face's highest atom to each molecule's highest, both other than H, and is averaged over the cell's molecules. The change of work function is that of the vacuum level over the face, against that under the slab. It leaves out band bending.", "layers": [{"molecules_per_nm²": 3.11, "area_per_molecule_Å²": 32.2, "molecules_in_the_cell": 2, "k_points": "2×3", "energy_of_the_equation_per_molecule_eV": {"rev-vdW-DF2": -1.98, "r²SCAN+rVV10": -2.35, "optB88-vdW": -2.22, "BEEF-vdW": -1.64}, "energy_per_area_in_rev-vdW-DF2_eV_per_nm²": -6.2, "change_of_work_function_eV": {"r²SCAN+rVV10": -0.18}, "tilt_of_each_tail_degrees": [39, 45], "thickness_Å": 5.3, "each_molecule's_bonds_to_the_face_Å": ["S–Sn 2.59", "S–Sn 2.55"], "packings_relaxed_with_the_potential": 358, "DFT's_other_packings_above_it_eV_per_molecule": [0.03, 0.17]}, {"molecules_per_nm²": 2.33, "area_per_molecule_Å²": 42.9, "molecules_in_the_cell": 1, "k_points": "3×3", "energy_of_the_equation_per_molecule_eV": {"rev-vdW-DF2": -2.19, "r²SCAN+rVV10": -2.56, "optB88-vdW": -2.42, "BEEF-vdW": -1.9}, "energy_per_area_in_rev-vdW-DF2_eV_per_nm²": -5.1, "change_of_work_function_eV": {"r²SCAN+rVV10": -0.31}, "tilt_of_each_tail_degrees": [54], "thickness_Å": 4.4, "each_molecule's_bonds_to_the_face_Å": ["S–Sn 2.52"], "packings_relaxed_with_the_potential": 162, "DFT's_other_packings_above_it_eV_per_molecule": [0.08, 0.12]}, {"molecules_per_nm²": 1.86, "area_per_molecule_Å²": 53.7, "molecules_in_the_cell": 2, "k_points": "1×3", "energy_of_the_equation_per_molecule_eV": {"rev-vdW-DF2": -2.35, "r²SCAN+rVV10": -2.72, "optB88-vdW": -2.59, "BEEF-vdW": -1.96}, "energy_per_area_in_rev-vdW-DF2_eV_per_nm²": -4.4, "change_of_work_function_eV": {"r²SCAN+rVV10": -0.51}, "tilt_of_each_tail_degrees": [67, 65], "thickness_Å": 3.8, "each_molecule's_bonds_to_the_face_Å": ["S–Sn 2.55", "S–Sn 2.52"], "packings_relaxed_with_the_potential": 387, "DFT's_other_packings_above_it_eV_per_molecule": [0.02, 0.08]}], "between_the_densities": {"molecules_per_nm²_with_the_lowest_energy_per_molecule": {"rev-vdW-DF2": 1.86, "r²SCAN+rVV10": 1.86, "optB88-vdW": 1.86, "BEEF-vdW": 1.86}, "one_density_is_within_0.05_eV_of_the_lowest_in_every_method": true, "energy_of_each_added_molecule_eV": {"from 1.86 to 2.33 per nm²": {"rev-vdW-DF2": -1.6, "r²SCAN+rVV10": -1.9, "optB88-vdW": -1.7, "BEEF-vdW": -1.7}, "from 2.33 to 3.11 per nm²": {"rev-vdW-DF2": -1.4, "r²SCAN+rVV10": -1.7, "optB88-vdW": -1.6, "BEEF-vdW": -0.9}}, "note": "An added molecule's energy is a small difference between two layers, which magnifies their errors several times."}, "structure_of_one_layer": {"molecules_per_nm²": 3.11, "cell_Å": [[-9.087, 1.833, 0.0], [1.224, -7.332, 0.0], [0.0, 0.0, 36.0]], "atoms_Å": ["O -4.55 0.92 1.00 held", "Sn -2.62 -1.83 2.57 held", "Sn -2.01 -5.50 2.16 held", "O -2.03 0.10 2.29 held", "O -3.22 -3.77 2.29 held", "O -4.55 0.92 3.62 held", "O -2.62 -1.83 4.56 held", "Sn -4.55 0.92 5.63 held", "Sn -3.93 -2.75 5.90 held", "O -2.76 -4.42 5.74 held", "O -1.26 -6.58 5.75 held", "O -2.62 -1.83 7.17 held", "O -4.55 0.92 7.75", "Sn -2.62 -1.82 9.25", "Sn -1.99 -5.48 9.04", "O -2.07 0.15 9.16", "O -3.19 -3.81 9.22", "O -4.53 0.92 10.34", "O -0.04 0.04 11.27", "Sn -4.55 0.92 12.32", "Sn -3.93 -2.75 12.58", "O -2.82 -4.46 12.59", "O -1.35 -6.59 12.73", "O -2.67 -1.84 13.98", "O -0.70 -4.58 1.00 held", "Sn -0.00 -0.00 2.57 held", "Sn 0.61 -3.67 2.16 held", "O -7.27 -3.56 2.29 held", "O -0.60 -1.94 2.29 held", "O -0.70 -4.58 3.62 held", "O -0.00 0.00 4.56 held", "Sn -0.70 -4.58 5.63 held", "Sn -1.31 -0.92 5.90 held", "O -0.14 -2.59 5.74 held", "O -7.72 -2.91 5.75 held", "O -0.00 -0.00 7.17 held", "O -0.68 -4.55 7.79", "Sn -0.01 0.00 9.25", "Sn 0.61 -3.66 9.19", "O -7.30 -3.51 9.18", "O -0.57 -1.99 9.20", "O -0.73 -4.62 10.51", "O -5.27 -3.68 11.32", "Sn -0.71 -4.60 12.63", "Sn -1.27 -0.89 12.69", "O -0.14 -2.60 12.60", "O -7.73 -2.88 12.62", "O 0.04 -0.05 13.93", "O -7.17 -0.92 1.00 held", "Sn -5.24 -3.67 2.57 held", "Sn -5.86 -0.00 2.16 held", "O -4.65 -1.73 2.29 held", "O -5.84 -5.60 2.29 held", "O -7.17 -0.92 3.62 held", "O -5.24 -3.67 4.56 held", "Sn -7.17 -0.92 5.63 held", "Sn -6.56 -4.58 5.90 held", "O -6.61 1.08 5.74 held", "O -5.10 -1.08 5.75 held", "O -5.24 -3.67 7.17 held", "O -7.19 -0.94 7.79", "Sn -5.25 -3.67 9.25", "Sn -5.88 -0.01 9.06", "O -4.68 -1.68 9.20", "O -5.81 -5.65 9.18", "O -7.15 -0.89 10.51", "O -2.59 -1.80 11.32", "Sn -7.17 -0.88 12.66", "Sn -6.60 -4.59 12.68", "O -6.55 1.12 12.56", "O -5.06 -1.04 12.50", "O -5.21 -3.65 13.99", "S -6.19 -0.85 15.06", "C -7.31 -0.71 16.40", "C -7.83 0.53 16.80", "F -7.47 1.65 16.16", "C -8.70 0.63 17.89", "F -9.18 1.83 18.28", "C -9.06 -0.51 18.59", "F -9.91 -0.43 19.63", "C -8.53 -1.75 18.24", "F -8.89 -2.86 18.92", "C -7.65 -1.84 17.16", "F -7.17 -3.05 16.82", "S -0.86 -4.13 15.13", "C -1.92 -5.17 16.07", "C -3.05 -4.62 16.70", "F -3.46 -3.37 16.38", "C -3.75 -5.29 17.70", "F -4.79 -4.71 18.32", "C -3.35 -6.58 18.06", "F -4.03 -7.25 19.01", "C -2.25 -7.17 17.44", "F -1.85 -8.40 17.81", "C -1.55 -6.46 16.46", "F -0.46 -7.04 15.93", "H -2.21 -2.50 14.59", "H -5.61 -2.99 14.63"]}, "run_times": ["rev-vdW-DF2 relaxation of a molecule in VASP, with the learned potential PET-MAD-S choosing the steps (13 atoms): 239 s on 32 vCPUs (AMD EPYC).", "single points of a molecule in VASP, in rev-vdW-DF2, optB88-vdW, BEEF-vdW (13 atoms): 351 s on 32 vCPUs (AMD EPYC).", "single points of a molecule in VASP, in r²SCAN+rVV10 (13 atoms): 213 s on 32 vCPUs (AMD EPYC).", "search over packings with the learned potential PET-MAD-S and D3, 12 runs (90 to 146 atoms): 367 to 1,202 s each on 32 vCPUs (AMD EPYC, Intel Xeon).", "rev-vdW-DF2 relaxation in VASP, with the learned potential PET-MAD-S choosing the steps, 16 runs (61 to 146 atoms): 372 to 2,181 s each on 32 vCPUs (AMD EPYC, Intel Xeon).", "single points in VASP, in rev-vdW-DF2, optB88-vdW, BEEF-vdW, 5 runs (61 to 146 atoms): 824 to 4,047 s each on 32 vCPUs (AMD EPYC, Intel Xeon).", "single points in VASP, in r²SCAN+rVV10, 6 runs (48 to 146 atoms): 1,129 to 6,769 s each on 32 vCPUs (AMD EPYC, Intel Xeon).", "single points in VASP, in rev-vdW-DF2, with spin, 3 runs (61 to 146 atoms): 481 to 2,477 s each on 32 vCPUs (AMD EPYC, Intel Xeon).", "search over packings with the learned potential PET-MAD-S and D3, 6 runs (57 to 61 atoms): 161 to 310 s each on 16 vCPUs (AMD EPYC, Intel Xeon).", "rev-vdW-DF2 relaxation in VASP, with the learned potential PET-MAD-S choosing the steps, 3 runs (48 atoms): 499 to 765 s each on 16 vCPUs (AMD EPYC, Intel Xeon).", "single points in VASP, in rev-vdW-DF2, optB88-vdW, BEEF-vdW (48 atoms): 1,096 s on 16 vCPUs (Intel Xeon)."]}